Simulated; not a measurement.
{"series": "Diffusion of W in place of Ni, with one Ni vacancy, along grain boundaries of NiSi (MnP type)", "what_changes": "the boundary", "about": "These values are gathered from the members' own records, and the series may have further members that aren't given here. A pair of members is compared in the methods that have both. The methods disagree on it if two put it in opposite orders, each by more than any stated margin, and it's otherwise too close to tell if one is within that margin. Signs are counted likewise. A percentage is null where the mean size is within the margin. Agreement between methods doesn't show that they're right.", "quantities": [{"quantity": "migration barrier in the easiest direction, in eV", "methods_and_checks": ["r²SCAN forms and saddles in the DFT code, from a learned potential's search, with the other methods as single points on those structures, scaled to their own lattices. They're at 0 K, with one defect in a small periodic cell. Each migration barrier counts from the lowest state in its own cell, so a boundary that binds the mover can have a higher one than the crystal and still carry more. A migration barrier leaves out the cost of forming the defect. Antisites weren't sought beside a guest, while one of the host's own defects stands for any small group that was found with that atom less or more. Too few measurements could be compared to pass or fail our migration barriers in conducting compounds. The mean error of r²SCAN was 1.56 eV for 3 loosely measured activation energies of guests in films of TiN (205% of their size, with all of ours too high). Such measurements disagree widely, and a film may have open gaps between its grains."], "members": [{"member": "(011) twin boundary", "r²SCAN": 2.42, "PBEsol": 2.39, "RPBE": 2.21}, {"member": "(101) twin boundary", "note": "At the boundary a lone Ni vacancy's lowest route passes through antisites in r²SCAN. Those weren't sought systematically beside the guest, so the guest's barrier may be too high, and its values don't compare with that vacancy's.", "r²SCAN": 1.46, "PBEsol": 1.55, "RPBE": 1.33}, {"member": "(110) twin boundary", "r²SCAN": 2.3, "PBEsol": 2.19, "RPBE": 2.06}], "agreement": {"margin": 0.05, "all methods": {"on_each_member's_sign": {"agree": 3, "disagree": 0}, "on_each_pair's_order": {"agree": 3, "disagree": 0}}, "PBEsol against r²SCAN": {"on_each_member's_sign": {"agree": 3, "disagree": 0}, "on_each_pair's_order": {"agree": 3, "disagree": 0}, "mean_difference": -0.0167, "mean_absolute_difference_as_percent_of_the_mean_size": 3.7, "mean_absolute_difference_in_changes_between_members_as_percent_of_their_mean_size": 20.8}, "RPBE against r²SCAN": {"on_each_member's_sign": {"agree": 3, "disagree": 0}, "on_each_pair's_order": {"agree": 3, "disagree": 0}, "mean_difference": -0.193, "mean_absolute_difference_as_percent_of_the_mean_size": 9.4, "mean_absolute_difference_in_changes_between_members_as_percent_of_their_mean_size": 11.5}}}, {"quantity": "segregation energy of the lowest state, in eV (negative where it's bound)", "methods_and_checks": ["r²SCAN forms and saddles in the DFT code, from a learned potential's search, with the other methods as single points on those structures, scaled to their own lattices. They're at 0 K, with one defect in a small periodic cell. Each migration barrier counts from the lowest state in its own cell, so a boundary that binds the mover can have a higher one than the crystal and still carry more. A migration barrier leaves out the cost of forming the defect. Antisites weren't sought beside a guest, while one of the host's own defects stands for any small group that was found with that atom less or more. Too few measurements could be compared to pass or fail our migration barriers in conducting compounds. The mean error of r²SCAN was 1.56 eV for 3 loosely measured activation energies of guests in films of TiN (205% of their size, with all of ours too high). Such measurements disagree widely, and a film may have open gaps between its grains. "], "members": [{"member": "(011) twin boundary", "r²SCAN": -0.47, "PBEsol": -0.52, "RPBE": -0.44}, {"member": "(101) twin boundary", "note": "At the boundary a lone Ni vacancy's lowest route passes through antisites in r²SCAN. Those weren't sought systematically beside the guest, so the guest's barrier may be too high, and its values don't compare with that vacancy's.", "r²SCAN": -0.8, "PBEsol": -0.75, "RPBE": -0.62}, {"member": "(110) twin boundary", "r²SCAN": -1.0, "PBEsol": -0.93, "RPBE": -0.87}], "agreement": {"margin": 0.05, "all methods": {"on_each_member's_sign": {"agree": 3, "disagree": 0}, "on_each_pair's_order": {"agree": 3, "disagree": 0}}, "PBEsol against r²SCAN": {"on_each_member's_sign": {"agree": 3, "disagree": 0}, "on_each_pair's_order": {"agree": 3, "disagree": 0}, "mean_difference": 0.0233, "mean_absolute_difference_as_percent_of_the_mean_size": 7.5, "mean_absolute_difference_in_changes_between_members_as_percent_of_their_mean_size": 22.6}, "RPBE against r²SCAN": {"on_each_member's_sign": {"agree": 3, "disagree": 0}, "on_each_pair's_order": {"agree": 3, "disagree": 0}, "mean_difference": 0.113, "mean_absolute_difference_as_percent_of_the_mean_size": 15.0, "mean_absolute_difference_in_changes_between_members_as_percent_of_their_mean_size": 28.3}}}, {"quantity": "migration barrier in the easiest direction less the perfect crystal's, in eV", "methods_and_checks": ["r²SCAN forms and saddles in the DFT code, from a learned potential's search, with the other methods as single points on those structures, scaled to their own lattices. They're at 0 K, with one defect in a small periodic cell. Each migration barrier counts from the lowest state in its own cell, so a boundary that binds the mover can have a higher one than the crystal and still carry more. A migration barrier leaves out the cost of forming the defect. Antisites weren't sought beside a guest, while one of the host's own defects stands for any small group that was found with that atom less or more. Too few measurements could be compared to pass or fail our migration barriers in conducting compounds. The mean error of r²SCAN was 1.56 eV for 3 loosely measured activation energies of guests in films of TiN (205% of their size, with all of ours too high). Such measurements disagree widely, and a film may have open gaps between its grains."], "members": [{"member": "(011) twin boundary", "r²SCAN": 0.22, "PBEsol": 0.36, "RPBE": 0.24}, {"member": "(101) twin boundary", "note": "At the boundary a lone Ni vacancy's lowest route passes through antisites in r²SCAN. Those weren't sought systematically beside the guest, so the guest's barrier may be too high, and its values don't compare with that vacancy's.", "r²SCAN": -0.73, "PBEsol": -0.48, "RPBE": -0.63}, {"member": "(110) twin boundary", "r²SCAN": 0.11, "PBEsol": 0.16, "RPBE": 0.09}], "agreement": {"margin": 0.05, "all methods": {"on_each_member's_sign": {"agree": 3, "disagree": 0}, "on_each_pair's_order": {"agree": 3, "disagree": 0}}, "PBEsol against r²SCAN": {"on_each_member's_sign": {"agree": 3, "disagree": 0}, "on_each_pair's_order": {"agree": 3, "disagree": 0}, "mean_difference": 0.147, "mean_absolute_difference_as_percent_of_the_mean_size": 41.5, "mean_absolute_difference_in_changes_between_members_as_percent_of_their_mean_size": 21.1}, "RPBE against r²SCAN": {"on_each_member's_sign": {"agree": 3, "disagree": 0}, "on_each_pair's_order": {"agree": 3, "disagree": 0}, "mean_difference": 0.0333, "mean_absolute_difference_as_percent_of_the_mean_size": 13.2, "mean_absolute_difference_in_changes_between_members_as_percent_of_their_mean_size": 12.6}}}, {"quantity": "activation energy of that mover's dilute flux in the easiest direction less the perfect crystal's, in eV (with the segregation energy counted)", "methods_and_checks": ["r²SCAN forms and saddles in the DFT code, from a learned potential's search, with the other methods as single points on those structures, scaled to their own lattices. They're at 0 K, with one defect in a small periodic cell. Each migration barrier counts from the lowest state in its own cell, so a boundary that binds the mover can have a higher one than the crystal and still carry more. A migration barrier leaves out the cost of forming the defect. Antisites weren't sought beside a guest, while one of the host's own defects stands for any small group that was found with that atom less or more. Too few measurements could be compared to pass or fail our migration barriers in conducting compounds. The mean error of r²SCAN was 1.56 eV for 3 loosely measured activation energies of guests in films of TiN (205% of their size, with all of ours too high). Such measurements disagree widely, and a film may have open gaps between its grains. "], "members": [{"member": "(011) twin boundary", "r²SCAN": -0.26, "PBEsol": -0.16, "RPBE": -0.19}, {"member": "(101) twin boundary", "note": "At the boundary a lone Ni vacancy's lowest route passes through antisites in r²SCAN. Those weren't sought systematically beside the guest, so the guest's barrier may be too high, and its values don't compare with that vacancy's.", "r²SCAN": -1.54, "PBEsol": -1.23, "RPBE": -1.26}, {"member": "(110) twin boundary", "r²SCAN": -0.89, "PBEsol": -0.76, "RPBE": -0.79}], "agreement": {"margin": 0.05, "all methods": {"on_each_member's_sign": {"agree": 3, "disagree": 0}, "on_each_pair's_order": {"agree": 3, "disagree": 0}}, "PBEsol against r²SCAN": {"on_each_member's_sign": {"agree": 3, "disagree": 0}, "on_each_pair's_order": {"agree": 3, "disagree": 0}, "mean_difference": 0.18, "mean_absolute_difference_as_percent_of_the_mean_size": 20.1, "mean_absolute_difference_in_changes_between_members_as_percent_of_their_mean_size": 16.4}, "RPBE against r²SCAN": {"on_each_member's_sign": {"agree": 3, "disagree": 0}, "on_each_pair's_order": {"agree": 3, "disagree": 0}, "mean_difference": 0.15, "mean_absolute_difference_as_percent_of_the_mean_size": 16.7, "mean_absolute_difference_in_changes_between_members_as_percent_of_their_mean_size": 16.4}}}]}